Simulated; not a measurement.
{"series": "Reactions of MoCp(CO)(NO) in the gas: oxidative addition", "what_changes": "the other molecule", "about": "These values are gathered from the members' own records, and the series may have further members that aren't given here. A pair of members is compared in the methods that have both. The methods disagree on it if two put it in opposite orders, each by more than any stated margin, and it's otherwise too close to tell if one is within that margin. Signs are counted likewise. A percentage is null where the mean size is within the margin. Agreement between methods doesn't show that they're right.", "quantities": [{"quantity": "the reaction's enthalpy at 298 K, in kJ/mol", "methods_and_checks": ["Single points in def2-TZVPD in PySCF, on ωB97X-D3(BJ) structures (or in a few cases ωB97X-V's) that the learned potential OrbMol-v2 proposed, with harmonic thermal terms. Each is one reaction of free molecules in the gas, which was listed by rule, and the pair may react faster in another way. Against measurements on small molecules, ωB97M-V missed three of our five marks. Its reaction enthalpies are off by 7 kJ/mol on average (8%) in 27 cases with no transition metal, which passed, and by 20 (24%) in 14 with one, which missed. Its 16 rates of abstraction are off threefold on average, which passed. Its 12 other rates are off twentyfold, and their changes between like cases by 106%, which missed. The worst are its only two of transition metals: Ti(NMe2)4 with NH3 is ten million times too slow, for no known reason, and Fe(CO)4 with H2, which changes spin, 20,000 times too fast. Its 20 activation energies are off by 7 kJ/mol (42%), which missed. In that order CCSD(T), which lacks that Ti case, is off by 6%, 16%, elevenfold, eightfold and 21%. Four more cases have no calculated rate. Nearly all the rates are of silanes and germanes, and none is of Mo, W, Ru, Rh or Ir, nor of an exchange between centres, a silylation, an addition to an oxo or a transfer of O."], "members": [{"member": "MoCp(CO)(NO) + CH3CH2I → Mo(C2H5)CpI(CO)(NO) (Cp is cyclopentadienyl, C5H5)", "note": "Its own record has doubts.", "ωB97M-V": -160.4, "PW6B95-D3(BJ)": -159.4, "PBE0-D3(BJ)": -160.1, "r²SCAN-D4": -165.1}, {"member": "MoCp(CO)(NO) + CH3OH → MoH(CH3O)Cp(CO)(NO) (Cp is cyclopentadienyl, C5H5)", "note": "Its own record has doubts.", "ωB97M-V": -84.5, "PW6B95-D3(BJ)": -78.5, "PBE0-D3(BJ)": -81.8, "r²SCAN-D4": -103.8}, {"member": "MoCp(CO)(NO) + CH4 → MoH(CH3)Cp(CO)(NO) (Cp is cyclopentadienyl, C5H5)", "note": "Its own record has doubts.", "ωB97M-V": -35.0, "PW6B95-D3(BJ)": -25.0, "PBE0-D3(BJ)": -35.8, "r²SCAN-D4": -41.6}, {"member": "MoCp(CO)(NO) + Cl2 → MoCpCl2(CO)(NO) (Cp is cyclopentadienyl, C5H5)", "note": "Its own record has doubts.", "ωB97M-V": -376.1, "PW6B95-D3(BJ)": -370.6, "PBE0-D3(BJ)": -368.7, "r²SCAN-D4": -384.8}, {"member": "MoCp(CO)(NO) + H2 → MoH2Cp(CO)(NO) (Cp is cyclopentadienyl, C5H5)", "note": "Its own record has doubts.", "ωB97M-V": -112.1, "PW6B95-D3(BJ)": -101.0, "PBE0-D3(BJ)": -114.0, "r²SCAN-D4": -114.5}, {"member": "MoCp(CO)(NO) + H2O → MoHCp(OH)(CO)(NO) (Cp is cyclopentadienyl, C5H5)", "note": "Its own record has doubts.", "ωB97M-V": -73.8, "PW6B95-D3(BJ)": -66.8, "PBE0-D3(BJ)": -69.1, "r²SCAN-D4": -89.0}, {"member": "MoCp(CO)(NO) + HBr → MoHCpBr(CO)(NO) (Cp is cyclopentadienyl, C5H5)", "note": "Its own record has doubts.", "ωB97M-V": -180.4, "PW6B95-D3(BJ)": -176.6, "PBE0-D3(BJ)": -181.6, "r²SCAN-D4": -186.5}, {"member": "MoCp(CO)(NO) + HCl → MoHCpCl(CO)(NO) (Cp is cyclopentadienyl, C5H5)", "note": "Its own record has doubts.", "ωB97M-V": -162.6, "PW6B95-D3(BJ)": -157.7, "PBE0-D3(BJ)": -161.7, "r²SCAN-D4": -170.5}, {"member": "MoCp(CO)(NO) + HI → MoHCpI(CO)(NO) (Cp is cyclopentadienyl, C5H5)", "note": "Its own record has doubts.", "ωB97M-V": -190.9, "PW6B95-D3(BJ)": -189.5, "PBE0-D3(BJ)": -195.9, "r²SCAN-D4": -196.3}, {"member": "MoCp(CO)(NO) + N2H4 → Mo(NH2)2Cp(CO)(NO) (Cp is cyclopentadienyl, C5H5)", "note": "Its own record has doubts.", "ωB97M-V": -170.9, "PW6B95-D3(BJ)": -170.9, "PBE0-D3(BJ)": -169.5, "r²SCAN-D4": -202.2}, {"member": "MoCp(CO)(NO) + NH3 → MoH(NH2)Cp(CO)(NO) (Cp is cyclopentadienyl, C5H5)", "note": "Its own record has doubts.", "ωB97M-V": -46.1, "PW6B95-D3(BJ)": -40.6, "PBE0-D3(BJ)": -47.3, "r²SCAN-D4": -62.2}, {"member": "MoCp(CO)(NO) + Si2H6 → Mo(SiH3)2Cp(CO)(NO) (Cp is cyclopentadienyl, C5H5)", "ωB97M-V": -183.0, "PW6B95-D3(BJ)": -177.4, "PBE0-D3(BJ)": -186.5, "r²SCAN-D4": -181.5}, {"member": "MoCp(CO)(NO) + SiH2Cl2 → Mo(SiH2Cl)CpCl(CO)(NO) (Cp is cyclopentadienyl, C5H5)", "note": "Its own record has doubts.", "ωB97M-V": -119.7, "PW6B95-D3(BJ)": -117.9, "PBE0-D3(BJ)": -120.2, "r²SCAN-D4": -113.1}, {"member": "MoCp(CO)(NO) + SiH2Cl2 → MoH(SiHCl2)Cp(CO)(NO) (Cp is cyclopentadienyl, C5H5)", "note": "Its own record has doubts.", "ωB97M-V": -175.7, "PW6B95-D3(BJ)": -171.8, "PBE0-D3(BJ)": -183.0, "r²SCAN-D4": -176.1}, {"member": "MoCp(CO)(NO) + SiH4 → MoH(SiH3)Cp(CO)(NO) (Cp is cyclopentadienyl, C5H5)", "note": "Its own record has doubts.", "ωB97M-V": -146.8, "PW6B95-D3(BJ)": -143.4, "PBE0-D3(BJ)": -156.1, "r²SCAN-D4": -151.4}], "agreement": {"margin": 4.0, "all methods": {"on_each_member's_sign": {"agree": 15, "disagree": 0}, "on_each_pair's_order": {"agree": 95, "disagree": 5, "too_close_to_tell": 5}}, "PW6B95-D3(BJ) against ωB97M-V": {"on_each_member's_sign": {"agree": 15, "disagree": 0}, "on_each_pair's_order": {"agree": 102, "disagree": 0, "too_close_to_tell": 3}, "mean_difference": 4.73, "mean_absolute_difference_as_percent_of_the_mean_size": 3.2, "mean_absolute_difference_in_changes_between_members_as_percent_of_their_mean_size": 4.2}, "PBE0-D3(BJ) against ωB97M-V": {"on_each_member's_sign": {"agree": 15, "disagree": 0}, "on_each_pair's_order": {"agree": 100, "disagree": 0, "too_close_to_tell": 5}, "mean_difference": -0.887, "mean_absolute_difference_as_percent_of_the_mean_size": 2.2, "mean_absolute_difference_in_changes_between_members_as_percent_of_their_mean_size": 5.8}, "r²SCAN-D4 against ωB97M-V": {"on_each_member's_sign": {"agree": 15, "disagree": 0}, "on_each_pair's_order": {"agree": 98, "disagree": 4, "too_close_to_tell": 3}, "mean_difference": -8.04, "mean_absolute_difference_as_percent_of_the_mean_size": 6.2, "mean_absolute_difference_in_changes_between_members_as_percent_of_their_mean_size": 12.0}}}, {"quantity": "the enthalpy of the fastest path's highest saddle over the free reactants at 298 K, in kJ/mol", "methods_and_checks": ["Single points in def2-TZVPD in PySCF, on ωB97X-D3(BJ) structures (or in a few cases ωB97X-V's) that the learned potential OrbMol-v2 proposed, with harmonic thermal terms. Each is one reaction of free molecules in the gas, which was listed by rule, and the pair may react faster in another way. Against measurements on small molecules, ωB97M-V missed three of our five marks. Its reaction enthalpies are off by 7 kJ/mol on average (8%) in 27 cases with no transition metal, which passed, and by 20 (24%) in 14 with one, which missed. Its 16 rates of abstraction are off threefold on average, which passed. Its 12 other rates are off twentyfold, and their changes between like cases by 106%, which missed. The worst are its only two of transition metals: Ti(NMe2)4 with NH3 is ten million times too slow, for no known reason, and Fe(CO)4 with H2, which changes spin, 20,000 times too fast. Its 20 activation energies are off by 7 kJ/mol (42%), which missed. In that order CCSD(T), which lacks that Ti case, is off by 6%, 16%, elevenfold, eightfold and 21%. Four more cases have no calculated rate. Nearly all the rates are of silanes and germanes, and none is of Mo, W, Ru, Rh or Ir, nor of an exchange between centres, a silylation, an addition to an oxo or a transfer of O."], "members": [{"member": "MoCp(CO)(NO) + CH3CH2I → Mo(C2H5)CpI(CO)(NO) (Cp is cyclopentadienyl, C5H5)", "note": "Its own record has doubts.", "ωB97M-V": 12.0, "PW6B95-D3(BJ)": -6.1, "PBE0-D3(BJ)": -6.5, "r²SCAN-D4": -16.6}, {"member": "MoCp(CO)(NO) + CH3OH → MoH(CH3O)Cp(CO)(NO) (Cp is cyclopentadienyl, C5H5)", "note": "Its own record has doubts.", "ωB97M-V": -1.2, "PW6B95-D3(BJ)": -3.4, "PBE0-D3(BJ)": -16.4, "r²SCAN-D4": -35.7}, {"member": "MoCp(CO)(NO) + CH4 → MoH(CH3)Cp(CO)(NO) (Cp is cyclopentadienyl, C5H5)", "note": "Its own record has doubts.", "ωB97M-V": -2.9, "PW6B95-D3(BJ)": 1.6, "PBE0-D3(BJ)": -13.5, "r²SCAN-D4": -17.4}, {"member": "MoCp(CO)(NO) + H2O → MoHCp(OH)(CO)(NO) (Cp is cyclopentadienyl, C5H5)", "note": "Its own record has doubts.", "ωB97M-V": 8.8, "PW6B95-D3(BJ)": 6.2, "PBE0-D3(BJ)": -6.1, "r²SCAN-D4": -24.1}, {"member": "MoCp(CO)(NO) + HCl → MoHCpCl(CO)(NO) (Cp is cyclopentadienyl, C5H5)", "note": "Its own record has doubts.", "ωB97M-V": -62.1, "PW6B95-D3(BJ)": -62.8, "PBE0-D3(BJ)": -67.6, "r²SCAN-D4": -70.7}, {"member": "MoCp(CO)(NO) + NH3 → MoH(NH2)Cp(CO)(NO) (Cp is cyclopentadienyl, C5H5)", "note": "Its own record has doubts.", "ωB97M-V": 13.8, "PW6B95-D3(BJ)": 11.6, "PBE0-D3(BJ)": -2.4, "r²SCAN-D4": -15.7}, {"member": "MoCp(CO)(NO) + SiH2Cl2 → Mo(SiH2Cl)CpCl(CO)(NO) (Cp is cyclopentadienyl, C5H5)", "note": "Its own record has doubts.", "ωB97M-V": -64.7, "PW6B95-D3(BJ)": -67.6, "PBE0-D3(BJ)": -70.1, "r²SCAN-D4": -66.3}], "agreement": {"margin": 4.0, "all methods": {"on_each_member's_sign": {"agree": 2, "disagree": 3, "too_close_to_tell": 2}, "on_each_pair's_order": {"agree": 12, "disagree": 4, "too_close_to_tell": 5}}, "PW6B95-D3(BJ) against ωB97M-V": {"on_each_member's_sign": {"agree": 4, "disagree": 1, "too_close_to_tell": 2}, "on_each_pair's_order": {"agree": 15, "disagree": 1, "too_close_to_tell": 5}, "mean_difference": -3.46, "mean_absolute_difference_as_percent_of_the_mean_size": 20.1, "mean_absolute_difference_in_changes_between_members_as_percent_of_their_mean_size": 18.4}, "PBE0-D3(BJ) against ωB97M-V": {"on_each_member's_sign": {"agree": 2, "disagree": 2, "too_close_to_tell": 3}, "on_each_pair's_order": {"agree": 16, "disagree": 0, "too_close_to_tell": 5}, "mean_difference": -12.3, "mean_absolute_difference_as_percent_of_the_mean_size": 52.1, "mean_absolute_difference_in_changes_between_members_as_percent_of_their_mean_size": 16.5}, "r²SCAN-D4 against ωB97M-V": {"on_each_member's_sign": {"agree": 2, "disagree": 3, "too_close_to_tell": 2}, "on_each_pair's_order": {"agree": 14, "disagree": 1, "too_close_to_tell": 6}, "mean_difference": -21.5, "mean_absolute_difference_as_percent_of_the_mean_size": 90.8, "mean_absolute_difference_in_changes_between_members_as_percent_of_their_mean_size": 41.0}}}]}